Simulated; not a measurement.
{"series": "Local modes of C_Ge–N_Ge in germanium, by charge", "what_changes": "the charge", "about": "These values are gathered from the members' own records, and the series may have further members that aren't given here. A pair of members is compared in the methods that have both. The methods disagree on it if two put it in opposite orders, each by more than any stated margin, and it's otherwise too close to tell if one is within that margin. Signs are counted likewise. A percentage is null where the mean size is within the margin. Agreement between methods doesn't show that they're right.", "quantities": [{"quantity": "the harmonic wavenumber of the highest local vibrational mode of the defect's light atoms and their neighbours, in cm⁻¹", "methods_and_checks": ["Plane-wave PAW DFT in VASP, by finite displacements, in cells of 64 to 224 sites. Each method relaxes the defect itself, on one fixed lattice. A mode counts as local only outside the host's phonon bands, so a defect with none may still vibrate faster than one whose mode lies in a gap between them. Another method's value is for the mode that is highest in r²SCAN, though it may not be that method's own highest. It's r²SCAN's value times their ratio, which may be from a smaller cell or fewer k-points. A small v is a vacancy. For modes of heavier atoms, r²SCAN passed a check against 45 measured lines in semiconductors, with none in an oxide. It found no mode for one. Its harmonic values of the rest were 2.0% off on average and 9% at worst, and its changes between defects in one host were 8% off, with the right sign in 269 of the 270 that were over 3%. HSE06 was about 2% off, and PBEsol and RPBE 3 to 4% too low."], "members": [{"member": "-3", "note": "In r²SCAN it lies 459% above the host's phonon bands. The light atom with the largest share is N (51%), which is nearest to C at 1.24 Å and Ge at 1.86 Å.", "r²SCAN": 1660.0, "HSE06": 1694.0, "PBEsol": 1625.0, "RPBE": 1600.0}, {"member": "-1", "note": "In r²SCAN it lies 125% above the host's phonon bands. The light atom with the largest share is C (93%), which is nearest to Ge at 1.95 Å and Ge at 1.95 Å. A small gap between its levels may soften it.", "r²SCAN": 667.0, "HSE06": 687.0, "PBEsol": 654.0, "RPBE": 660.0}, {"member": "0", "note": "In r²SCAN it lies 110% above the host's phonon bands. The light atom with the largest share is C (93%), which is nearest to Ge at 2.00 Å and Ge at 2.00 Å.", "r²SCAN": 623.0, "HSE06": 631.0, "RPBE": 640.0}], "agreement": {"margin": 10.0, "all methods": {"on_each_member's_sign": {"agree": 3, "disagree": 0}, "on_each_pair's_order": {"agree": 3, "disagree": 0}}, "HSE06 against r²SCAN": {"on_each_member's_sign": {"agree": 3, "disagree": 0}, "on_each_pair's_order": {"agree": 3, "disagree": 0}, "mean_difference": 20.7, "mean_absolute_difference_as_percent_of_the_mean_size": 2.1, "mean_absolute_difference_in_changes_between_members_as_percent_of_their_mean_size": 2.5}, "RPBE against r²SCAN": {"on_each_member's_sign": {"agree": 3, "disagree": 0}, "on_each_pair's_order": {"agree": 3, "disagree": 0}, "mean_difference": -16.7, "mean_absolute_difference_as_percent_of_the_mean_size": 2.8, "mean_absolute_difference_in_changes_between_members_as_percent_of_their_mean_size": 7.4}, "PBEsol against r²SCAN": {"on_each_member's_sign": {"agree": 2, "disagree": 0}, "on_each_pair's_order": {"agree": 1, "disagree": 0}, "mean_difference": -24.0, "mean_absolute_difference_as_percent_of_the_mean_size": 2.1, "mean_absolute_difference_in_changes_between_members_as_percent_of_their_mean_size": 2.2}}}]}